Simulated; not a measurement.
{"film": "amorphous In–Zn oxide (In:Zn = 5:1)", "defect": "an added N₂ molecule", "method": "Plane-wave PAW DFT in our DFT code, at the one k-point (¼, ¼, ¼) and at the film's own fixed lattice. r²SCAN found the structures, with the middle of a smooth cutoff at 330 eV in the searches and then at 540 eV. HSE06, DD-PBE0 and HISS are single points at those structures, at 510 eV. DD-PBE0 has 1/ε∞ = 0.244 of exact exchange, by the film's calculated ε∞, and HISS is a double range-separated hybrid. An even number of electrons was relaxed without spin, and then tested for a lower magnetic state in r²SCAN, but not in the hybrids. \"HSE06, relaxed\" is no single point, but has each structure converged again in HSE06. At each charge DFT relaxed starting structures about the site. Where a first round of those gave a form of the wanted sort, with an even number of electrons, a learned potential proposed more. The lowest form of that sort was taken, which needn't be the lowest in the cell. Where hops were searched, it then settled, step by step, into any lower minimum that it reaches with its charge kept, either over less than 0.2 eV or, if that minimum is no hop away, by a way no higher than its lowest hop. The film wasn't annealed about it. Only whole, neutral N₂ was searched. The first starts lay within about 3.5 Å of the chosen O, and were followed wherever they relaxed to. No dispersion correction was added, which would lower a molecule's energy in the film. Its turning and rattling are treated as harmonic vibrations, which is crude in a wide void. A formation energy counts from the free molecule at rest. A site that has no such form, as one that traps nothing, has no value. Two sites that lead to one form count once. Each quantity is over the sites that have it in all the methods shown, if there are at least four, and a method that lacks over a fifth of its sites isn't shown. Any groups are by the metals about the defect's anion, or for a level or a filling about the O that was taken out.", "film's_making": "The film is modelled by 7 cubic, periodic and stoichiometric cells of 174 atoms, with no surface and no hydrogen of their own. A learned potential cooled each from a melt, at 30 K/ps from 1,900 to 700 K, at no pressure. Most compositions were cooled more slowly, but those like this one then tend to crystallise. 1 more of this film's cells was dropped for beginning to crystallise. r²SCAN relaxed the cells to zero pressure, though a cube keeps a shear stress of about 1 GPa, and aged them: it put a vacancy (neutral, and +2) or a proton at each O, or a hydride beside each metal atom, relaxed, undid that and relaxed again, and kept any form that was over 0.04 eV lower with no O–O or metal–metal bond. A wider search can still find lower ones. A sputtered or ALD film isn't made so, and its structure may differ.", "known_errors": {"levels": "At 30 sites of ten such defects in three compositions, r²SCAN's search was repeated with up to twice the starts and other random shakes. Of their 55 forms, 51 kept their energy within 0.05 eV. The other four differed by 0.3 to 0.5 eV (20 to 35% of r²SCAN's mean gap), two each way, so a search can miss a lower form. In cells four times as large, relaxed again in r²SCAN at the lower cutoff and with no new search, 55 formation energies moved by 0.13 eV, and 39 levels by 0.12 (root mean squares; both about 9% of that gap). Those of charged added O, of two holes and of two trapped electrons moved by up to 0.5. At the same structures, 16 r²SCAN levels differed in VASP by 0.04 eV, and 47 formation energies by 0.08 (root mean squares; 3 and 6% of that gap)."}, "lab_check": {"levels": "No energy or level of this defect in an amorphous film was compared with a measurement, so those and their trends with composition are unchecked."}, "density_g/cm³": 6.63, "sites": "7 in 7 cells, each an O that was chosen beside its cell's widest void", "of_which_had_their_hops_searched,_and_so_could_settle_lower": 7, "mean_gap_eV": {"r²SCAN": 0.85, "HSE06": 1.86, "DD-PBE0": 2.49, "HISS": 2.76, "HSE06, relaxed": 1.94}, "the formation energy at charge 0, in eV": {"sites": 6, "mean": {"r²SCAN": 0.97, "HSE06": 1.34, "DD-PBE0": 1.33, "HISS": 1.2, "HSE06, relaxed": 1.33}, "standard_deviation": {"r²SCAN": 0.37, "HSE06": 0.38, "DD-PBE0": 0.38, "HISS": 0.37, "HSE06, relaxed": 0.37}, "least": {"r²SCAN": 0.4, "HSE06": 0.77, "DD-PBE0": 0.76, "HISS": 0.66, "HSE06, relaxed": 0.76}, "most": {"r²SCAN": 1.48, "HSE06": 1.89, "DD-PBE0": 1.87, "HISS": 1.77, "HSE06, relaxed": 1.89}}}